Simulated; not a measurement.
{"property": "ideal tensile strength", "host": "In2O3", "host_structure": "bixbyite-type", "load": "tension along [1 0 0]", "series": ["Ideal strengths of bixbyite-type In2O3", "The ideal strength of bixbyite-type crystals in tension along [1 0 0]"], "definition": "The crystal is stretched along [1 0 0], which is z, with its atoms and the other five stresses relaxed. The x axis is along [0 1 0]. The ideal strength is the first peak of the true stress against the engineering strain, along a path that keeps the cell's periodicity and the symmetry that the load leaves. It is an upper bound for a crystal with no defects, and real ones usually fail far below it.", "method": "r²SCAN, PBEsol and RPBE each relaxed the crystal and followed its own path, in VASP 6.6.1 (a patched build), in a cell of 40 atoms with 32 k-points and Gaussian smearing of 0.07 eV. All values are from plane waves to 600 eV and the PAW datasets In_d_GW and O_GW_new. Stresses were corrected for the basis's Pulay stress. An optimiser of ours relaxed whatever the load's symmetry leaves free, until what was left should change the stress by about 1% or 0.02 GPa, though a point, even the peak, can be some 6% high where the crystal is about to give way. The highest point was then nudged, within that symmetry, and relaxed again more tightly. A fall of under 2% or 0.03 GPa isn't counted as a peak. The peak is the highest calculated point, so its strain can be off by half a step, and its stress can be about 2% low. HSE06 is a single point at r²SCAN's peak, on 8 k-points. Its stress is the slope of its energy along that path, with r²SCAN's change to the finer mesh added, so it only estimates its own peak. The runs had no spin, and at the highest stress a start from parallel moments found no lower state. r²SCAN's path was tested near its highest stress, and further back if it was unstable there. The test took the phonons by finite displacements (Phonopy), at Γ alone, and long waves in every direction from the elastic constants under that stress. It misses instabilities at other wavevectors, and any that has healed by that strain. Wavevectors are in the conventional cell's reciprocal vectors. A long wave's stiffness isn't given where a phonon at Γ is imaginary. Gaps are those on the k-mesh. There is no spin–orbit coupling, zero-point motion or temperature.", "known_errors": "On the cases calculated so far, the main method missed its check against published measurements, most of them taken from abstracts or at second hand: the limit in tension should be at least the strength of the best whiskers, nanowires and sheets, and was 2.4 times that at the median of 31 axes. But it was over 10% below in 5, mostly fcc metals along [1 1 0], whose measurements are themselves doubtful. Over all, the order was right in 84% of the pairs whose measurements differ by over 30%. In a sample of cases, a finer k-mesh with less smearing moved most peaks by under 1%, but several metals' by up to 7%. Where a curve pauses, the mesh can also decide whether that pause counts as the first peak, and so change the value severalfold. Single points in a second code, our DFT code, on the same structures gave most peak stresses within 2%, and all over 1 GPa within 6%. Where PBEsol's peak was estimated in the same way as HSE06's, as a test, it missed that functional's own by 1% at the median, but by over 10% in a few cases.", "peak_stress_GPa": {"r2SCAN": 31.7, "PBEsol": 29.7, "RPBE": 23.4, "HSE06": 31.7}, "agreement": "The methods span 8.3 GPa, or 28% of their mean size.", "strain_at_the_peak_percent": {"r2SCAN": 19.0, "PBEsol": 19.0, "RPBE": 17.5}, "how_the_path_ends": {"r2SCAN, PBEsol and RPBE": "The stress passes through a smooth peak."}, "earlier_instability": "In r²SCAN the path becomes unstable at about 16.9% strain and 30.8 GPa, which is 97% of its highest stress, by a soft phonon at Γ. Beyond that the crystal would leave this path. It may fail there, or turn into a less symmetric form that carries more, which wasn't followed.", "peak_stress_over_modulus_under_this_load_r2SCAN": 0.187, "unstrained_crystal": {"space_group": "Ia-3 (206)", "conventional_cell_to_which_the_indices_refer": {"r2SCAN": {"a_ang": 10.159}, "PBEsol": {"a_ang": 10.159}, "RPBE": {"a_ang": 10.379}}, "modulus_under_this_load_from_the_elastic_constants_r2SCAN_GPa": 169, "the_same_from_a_parabola_through_the_path's_first_three_points_r2SCAN_GPa": 173, "structure_r2SCAN": {"cell_ang": [[5.079, 5.079, -5.079], [-5.079, 5.079, 5.079], [5.079, -5.079, 5.079]], "atoms_ang": ["In 2.540 2.540 2.540", "In 2.540 2.540 -2.540", "In 2.540 -2.540 2.540", "In -2.540 2.540 2.540", "In 0.000 2.540 4.734", "In 0.000 7.619 0.345", "In 4.734 0.000 2.540", "In 0.345 0.000 7.619", "In 2.540 4.734 0.000", "In 7.619 0.345 0.000", "In 5.079 2.540 0.345", "In 5.079 -2.540 4.734", "In 0.345 5.079 2.540", "In 4.734 5.079 -2.540", "In 2.540 0.345 5.079", "In -2.540 4.734 5.079", "O 1.571 3.882 3.963", "O 3.508 3.882 6.196", "O 1.571 6.276 1.116", "O 3.508 6.276 -1.116", "O 3.963 1.571 3.882", "O 6.196 3.508 3.882", "O 1.116 1.571 6.276", "O -1.116 3.508 6.276", "O 3.882 3.963 1.571", "O 3.882 6.196 3.508", "O 6.276 1.116 1.571", "O 6.276 -1.116 3.508", "O 3.508 1.197 1.116", "O 1.571 1.197 -1.116", "O 3.508 -1.197 3.963", "O 1.571 -1.197 6.196", "O 1.116 3.508 1.197", "O -1.116 1.571 1.197", "O 3.963 3.508 -1.197", "O 6.196 1.571 -1.197", "O 1.197 1.116 3.508", "O 1.197 -1.116 1.571", "O -1.197 3.963 3.508", "O -1.197 6.196 1.571"]}}, "path_r2SCAN": {"columns": ["strain_percent", "stress_GPa", "energy_meV_per_atom", "volume_change_percent", "strain_along_x_percent", "strain_along_y_percent", "the_In–O_bond_that_stretches_most_ang", "gap_eV"], "rows": ["0.0 | -0.01 | 0.0 | 0.0 | 0.0 | 0.0 | 2.183 | 1.65", "1.0 | 1.73 | 0.7 | 0.4 | -0.3 | -0.3 | 2.189 | 1.62", "2.5 | 4.41 | 4.4 | 0.9 | -0.8 | -0.8 | 2.197 | 1.57", "5.0 | 9.12 | 17.8 | 1.8 | -1.6 | -1.5 | 2.213 | 1.44", "7.5 | 14.1 | 40.6 | 2.7 | -2.3 | -2.2 | 2.232 | 1.27", "10.0 | 19.2 | 72.9 | 3.8 | -3.0 | -2.7 | 2.257 | 1.07", "12.5 | 24.2 | 114.4 | 4.9 | -3.8 | -3.1 | 2.287 | 0.86", "15.0 | 28.9 | 164.5 | 6.1 | -4.5 | -3.4 | 2.328 | 0.63", "15.6 | 29.6 | 177.9 | 6.5 | -4.9 | -3.1 | 2.359 | 0.6", "16.2 | 30.3 | 192.1 | 6.9 | -5.2 | -3.0 | 2.386 | 0.57", "17.5 | 31.3 | 221.1 | 7.6 | -5.8 | -2.8 | 2.437 | 0.51", "19.0 | 31.7 | 255.5 | 8.4 | -6.9 | -2.1 | 2.518 | 0.47", "20.0 | 31.4 | 280.0 | 9.3 | -7.2 | -1.9 | 2.572 | 0.44", "21.2 | 30.8 | 308.6 | 10.0 | -8.1 | -1.3 | 2.654 | 0.41", "22.5 | 29.4 | 336.3 | 10.7 | -9.1 | -0.6 | 2.744 | 0.38"]}, "tests_of_stability_r2SCAN": {"columns": ["strain_percent", "lowest_phonon", "stiffness_of_the_softest_long_wave_GPa"], "rows": ["15.0 | 2.08 THz at Γ | 24.6", "16.2 | 1.29 THz at Γ | 21.1", "17.5 | 1.29i THz at Γ | –"]}, "path_PBEsol_strain_percent_and_stress_GPa": "0.0 0.01; 1.0 1.63; 2.5 4.16; 5.0 8.59; 7.5 13.3; 10.0 18.0; 12.5 22.6; 15.0 26.8; 17.5 29.5; 19.0 29.7; 20.0 29.6; 21.2 29.0; 22.5 28.1", "path_RPBE_strain_percent_and_stress_GPa": "0.0 -0.02; 1.0 1.53; 2.5 3.89; 5.0 8.0; 7.5 12.2; 10.0 16.4; 12.5 20.0; 15.0 22.7; 17.5 23.4; 18.8 23.2; 20.0 22.5", "at_the_highest_stress_r2SCAN": {"space_group": "Ibca (73)", "stresses_xx_yy_zz_yz_xz_xy_GPa_tension_positive": [-0.04, -0.04, 31.7, 0.0, 0.0, 0.0], "bonds_in_the_cell_with_their_lengths_unstrained_and_here_ang": ["8 In–O: 2.18 to 2.52", "8 In–O: 2.21 to 2.45", "8 In–O: 2.21 to 2.42", "8 In–O: 2.21 to 2.33", "8 In–O: 2.14 to 2.22", "8 In–O: 2.23 to 2.30", "8 In–O: 2.14 to 2.20", "2 more sets", "8 In–O: 2.14 to 2.13", "8 In–O: 2.18 to 2.14", "8 In–O: 2.23 to 2.17"], "structure": {"cell_ang": [[4.729, 4.972, -6.042], [-4.729, 4.972, 6.042], [4.729, -4.972, 6.042]], "atoms_ang": ["In 2.364 2.486 3.021", "In 2.364 2.486 -3.021", "In 2.364 -2.486 3.021", "In -2.364 2.486 3.021", "In 0.000 2.486 5.546", "In 0.000 7.457 0.497", "In 4.367 0.000 3.021", "In 0.361 0.000 9.063", "In 2.364 4.669 0.000", "In 7.093 0.303 0.000", "In 4.729 2.486 0.497", "In 4.729 -2.486 5.546", "In 0.361 4.972 3.021", "In 4.367 4.972 -3.021", "In 2.364 0.303 6.042", "In -2.364 4.669 6.042", "O 1.636 3.810 4.543", "O 3.093 3.810 7.542", "O 1.636 6.134 1.499", "O 3.093 6.134 -1.499", "O 3.758 1.462 4.852", "O 5.700 3.510 4.852", "O 0.971 1.462 7.233", "O -0.971 3.510 7.233", "O 3.661 3.842 1.908", "O 3.661 6.101 4.134", "O 5.796 1.130 1.908", "O 5.796 -1.130 4.134", "O 3.093 1.162 1.499", "O 1.636 1.162 -1.499", "O 3.093 -1.162 4.543", "O 1.636 -1.162 7.542", "O 0.971 3.510 1.191", "O -0.971 1.462 1.191", "O 3.758 3.510 -1.191", "O 5.700 1.462 -1.191", "O 1.067 1.130 4.134", "O 1.067 -1.130 1.908", "O -1.067 3.842 4.134", "O -1.067 6.101 1.908"]}}, "gaps_there_on_HSE06's_mesh_eV": {"HSE06": 1.29, "r2SCAN": 0.47}, "run_times": ["r²SCAN relaxation of the crystal, in VASP (40 atoms): 2,118 s on 32 vCPUs (Intel Xeon).", "r²SCAN relaxations along the path, in VASP, 10 runs (40 atoms): 1,271 to 2,081 s each on 32 vCPUs (AMD EPYC, Intel Xeon).", "r²SCAN single point at the peak, and a trial of moments, in VASP (40 atoms): 2,675 s on 32 vCPUs (AMD EPYC).", "HSE06 single point at the peak, in VASP (40 atoms): 16,642 s on 32 vCPUs (AMD EPYC).", "r²SCAN single point at the peak, in VASP (40 atoms): 657 s on 32 vCPUs (Intel Xeon).", "r²SCAN phonons and stiffness of the unstrained crystal, in VASP (40 atoms): 32,089 s on 32 vCPUs (AMD EPYC).", "r²SCAN phonons and stiffness of the strained crystal, in VASP, 3 runs (40 atoms): 23,350 to 32,933 s each on 32 vCPUs (AMD EPYC).", "PBEsol relaxation of the crystal, in VASP (40 atoms): 697 s on 32 vCPUs (AMD EPYC).", "PBEsol relaxations along the path, in VASP, 8 runs (40 atoms): 1,081 to 1,896 s each on 32 vCPUs (AMD EPYC, Intel Xeon).", "RPBE relaxation of the crystal, in VASP (40 atoms): 916 s on 32 vCPUs (AMD EPYC).", "RPBE relaxations along the path, in VASP, 6 runs (40 atoms): 1,280 to 2,938 s each on 32 vCPUs (AMD EPYC, Intel Xeon)."]}